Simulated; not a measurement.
{"material": "amorphous Si₆₅La₃₅ oxynitride with 8% N", "family": "silicate, aluminate and oxynitride glasses", "design": {"Al": 0, "Mg": 0, "Sr": 0, "La": 35, "Y": 0, "Sc": 0, "Ta": 0, "Ti": 0, "nitrogen": 8}, "nominal_atomic_percent": {"Si": 23.59, "La": 12.71, "O": 58.6, "N": 5.1}, "method": "One small cell of this glass, which a learned potential quenched from the melt. r²SCAN in the DFT code relaxed the atoms without spin, in a cell whose volume the potential had set, and HSE06 was run on the result. A gap lies between a cell's highest filled and lowest empty levels at Γ, so tail and defect states count. The formation energy is from the elements' crystals and O₂ and N₂ molecules, with no correction. The quench is many orders of magnitude faster than any real melt's, and the glass has no hydrogen or pores, so a deposited film may be denser or lighter. This composition may crystallise, unmix or lose nitrogen when it is really melted.", "check_against_measurements": "None of these values has been checked against measurements.", "atoms_in_the_cell": {"La": 10, "N": 4, "O": 47, "Si": 19}, "shows_crystalline_order": false, "formation_energy_ev_per_atom": -3.069, "r2scan_gap_ev": 4.064, "hse06_gap_ev": 5.229, "relaxation": {"converged": true, "steps": 8, "energy_change_ev": -0.115, "largest_force_left_ev_per_angstrom": 0.033}, "structure_from_the_learned_potential": {"cubic_cell_side_angstrom": 10.521, "positions_angstrom": {"La": [[3.197, 8.386, 0.951], [6.684, 6.958, 9.889], [6.528, 9.28, 5.843], [1.998, 0.956, 9.091], [2.608, 4.651, 3.53], [9.242, 3.549, 4.664], [0.811, 7.491, 8.869], [2.546, 8.749, 5.24], [10.109, 6.108, 1.591], [2.972, 4.749, 7.804]], "N": [[4.718, 2.995, 4.953], [7.958, 9.427, 9.785], [4.62, 1.441, 2.648], [5.517, 5.299, 3.514]], "O": [[0.29, 5.514, 3.983], [9.492, 1.674, 5.835], [5.342, 7.294, 1.594], [0.431, 5.03, 8.268], [8.388, 4.734, 7.743], [8.82, 6.206, 5.538], [0.977, 7.707, 0.702], [8.255, 5.113, 2.83], [9.146, 6.163, 9.819], [3.491, 0.415, 0.402], [2.277, 3.274, 9.735], [4.838, 7.995, 9.295], [6.293, 0.733, 4.753], [2.514, 5.88, 9.948], [8.753, 9.968, 7.125], [0.055, 10.397, 2.68], [0.751, 10.162, 5.968], [0.098, 9.697, 8.959], [6.743, 4.714, 5.863], [8.194, 1.301, 0.749], [3.838, 4.252, 1.093], [9.798, 7.841, 3.493], [9.993, 2.53, 2.862], [3.317, 6.911, 3.233], [1.952, 1.702, 2.599], [4.347, 9.239, 6.886], [6.467, 4.525, 1.031], [5.152, 4.755, 9.311], [3.118, 0.897, 4.854], [9.322, 3.589, 10.041], [3.26, 2.117, 7.299], [2.653, 9.195, 9.036], [4.064, 5.407, 5.784], [0.248, 1.529, 0.549], [5.337, 2.331, 0.092], [2.056, 3.362, 5.36], [5.525, 7.978, 4.273], [6.024, 10.411, 0.916], [8.218, 9.449, 2.034], [9.255, 1.28, 8.904], [7.018, 7.046, 7.368], [0.677, 7.435, 5.802], [2.929, 9.707, 2.988], [2.872, 7.204, 7.502], [6.828, 2.999, 3.324], [8.878, 9.894, 4.654], [1.336, 4.581, 1.476]], "Si": [[5.671, 1.942, 3.927], [3.782, 8.394, 8.159], [3.151, 0.755, 3.198], [4.868, 1.038, 0.98], [5.186, 3.945, 0.165], [3.264, 2.318, 5.703], [0.394, 1.421, 2.208], [4.987, 6.937, 3.152], [9.084, 10.143, 8.755], [9.512, 4.812, 8.939], [7.693, 5.779, 6.683], [6.783, 4.524, 2.64], [9.752, 0.106, 5.917], [5.281, 4.632, 5.11], [9.367, 9.429, 3.17], [9.339, 1.989, 10.352], [10.178, 6.788, 4.782], [2.404, 4.495, 0.26], [7.625, 10.255, 0.692]]}}, "structure_relaxed_by_dft": {"cubic_cell_side_angstrom": 10.521, "positions_angstrom": {"La": [[3.183, 8.352, 0.938], [6.631, 6.892, 9.891], [6.507, 9.27, 5.869], [2.054, 0.975, 9.11], [2.643, 4.621, 3.504], [9.213, 3.516, 4.673], [0.755, 7.545, 8.87], [2.55, 8.706, 5.232], [10.09, 6.104, 1.599], [2.915, 4.764, 7.79]], "N": [[4.708, 3.001, 4.968], [8.019, 9.459, 9.775], [4.619, 1.414, 2.658], [5.489, 5.28, 3.511]], "O": [[0.27, 5.494, 3.971], [9.551, 1.667, 5.824], [5.375, 7.284, 1.602], [0.413, 5.036, 8.249], [8.372, 4.745, 7.76], [8.834, 6.222, 5.564], [0.937, 7.701, 0.704], [8.226, 5.094, 2.849], [9.162, 6.177, 9.827], [3.521, 0.386, 0.422], [2.308, 3.306, 9.728], [4.819, 7.944, 9.286], [6.29, 0.743, 4.793], [2.528, 5.911, 9.946], [8.778, 9.977, 7.115], [0.026, 10.396, 2.644], [0.748, 10.107, 5.888], [0.149, 9.799, 8.908], [6.749, 4.734, 5.856], [8.22, 1.312, 0.771], [3.844, 4.282, 1.097], [9.827, 7.846, 3.503], [10.008, 2.531, 2.874], [3.332, 6.922, 3.227], [1.943, 1.666, 2.583], [4.336, 9.241, 6.911], [6.462, 4.51, 1.033], [5.175, 4.766, 9.32], [3.117, 0.903, 4.848], [9.335, 3.618, 10.06], [3.219, 2.107, 7.302], [2.652, 9.186, 9.072], [4.075, 5.425, 5.801], [0.253, 1.568, 0.543], [5.32, 2.326, 0.096], [2.055, 3.376, 5.36], [5.538, 7.97, 4.286], [6.052, 10.412, 0.918], [8.218, 9.408, 2.019], [9.237, 1.336, 8.894], [7.026, 7.052, 7.372], [0.7, 7.37, 5.811], [2.917, 9.68, 2.994], [2.828, 7.225, 7.499], [6.813, 2.967, 3.315], [8.858, 9.907, 4.627], [1.347, 4.611, 1.463]], "Si": [[5.655, 1.933, 3.954], [3.756, 8.387, 8.166], [3.14, 0.731, 3.197], [4.889, 1.028, 0.991], [5.18, 3.941, 0.164], [3.238, 2.314, 5.708], [0.382, 1.417, 2.201], [5.001, 6.941, 3.155], [9.115, 10.2, 8.736], [9.508, 4.833, 8.94], [7.697, 5.786, 6.688], [6.763, 4.499, 2.643], [9.758, 0.086, 5.882], [5.279, 4.641, 5.125], [9.361, 9.42, 3.163], [9.339, 2.017, 10.349], [10.188, 6.767, 4.79], [2.42, 4.529, 0.255], [7.654, 10.261, 0.682]]}}, "run_times": ["a learned potential's quench at 7 K/ps in LAMMPS, 4 melts to a run, 4 runs (397 to 402 atoms): 3,584 to 6,104 s each on 4 vCPUs (AMD EPYC).", "a learned potential's quench of 6 small cells in LAMMPS (80 atoms): 297 s on 4 vCPUs (AMD EPYC).", "r²SCAN relaxation, 6 runs (77 to 80 atoms): 42 to 99 s each on 16 vCPUs (Intel Xeon).", "r²SCAN single point, 6 runs (77 to 80 atoms): 8 to 20 s each on 16 vCPUs (Intel Xeon).", "HSE06 single point, 6 runs (77 to 80 atoms): 18 to 46 s each on 16 vCPUs (Intel Xeon)."]}